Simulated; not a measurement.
{"formula": "Sr3MgGe2O8", "space_group": "C2/c", "property": "phonon spectrum", "method": {"name": "harmonic phonons by finite displacements in r²SCAN", "program": "The DFT code for the forces and phonopy 4.13 for the interpolation, with our own scripts for the force constants and sums", "known_error": "In our tests of r²SCAN on insulators without moments, the highest optical frequency at Γ, without any longitudinal shift, was typically 1.3% from the measured one (91 crystals) and the entropy at 298 K 1.2% (62), with nine in ten within about 6 and 4%, but one soft polar mode was 30% too low."}, "notes": ["The force constants are from frozen waves at 6 distinct wavevectors, on a superlattice that is at least 11 Å across.", "The LO–TO splitting is from Born charges and ε∞ found by perturbation theory with r²SCAN.", "The optical frequencies at Γ are without the shift of the longitudinal modes.", "The sums over the modes are given whether or not the crystal survives to each temperature, and leave out anharmonicity and thermal expansion.", "An instability between the calculated wavevectors could be missed, as could a weak one to a uniform strain.", "The Debye temperature is that of a Debye spectrum with the same mean frequency, and can lie far from the usual one, which rests on the sound waves.", "The dispersion's lines are in the reciprocal axes of the conventional cell, and run from Γ up to the wave that doubles the primitive cell. A point with * is interpolated, which is least sure for the lowest branches, and can make a real mode imaginary. At ζ = 0 the longitudinal modes have their shift for that direction.", "Wavevectors q are in the reciprocal axes of the conventional cell.", "The remaining notes are on the crystal's structure and ground state.", "The gap in r²SCAN is typically 20 to 30% too narrow, by our tests."], "structure": {"cell": {"a": 9.614, "b": 5.608, "c": 14.072, "beta": 90.97}, "sites": [["Sr", "4e", 0, 0.0624, 0.25], ["Sr", "8f", 0.1732, 0.4804, 0.5846], ["Mg", "4a", 0, 0, 0], ["Ge", "8f", 0.1592, 0.4819, 0.8616], ["O", "8f", 0.0609, 0.2234, 0.8812], ["O", "8f", 0.0748, 0.2878, 0.4259], ["O", "8f", 0.1784, 0.4051, 0.2484], ["O", "8f", 0.1826, 0.0507, 0.075]], "relaxed_in": "r²SCAN", "starting_structure": "a guess, made by putting other elements into another crystal's structure, and relaxing or resizing it with learned potentials"}, "values": {"has_imaginary_modes": false, "highest_frequency_cm-1": 858, "optical_frequencies_at_gamma_cm-1": [55, 61, 70, 71, 76, 86, 86, 93, 100, 102, 111, 114, 116, 120, 127, 128, 132, 133, 137, 139, 139, 145, 146, 154, 157, 161, 161, 166, 171, 179, 190, 195, 198, 202, 211, 214, 235, 244, 244, 278, 279, 303, 309, 310, 319, 326, 334, 339, 340, 348, 349, 354, 355, 358, 358, 363, 369, 372, 379, 384, 394, 399, 431, 442, 479, 691, 692, 713, 717, 719, 719, 730, 732, 785, 790, 793, 808, 813, 813, 816, 857], "highest_longitudinal_frequency_at_gamma_cm-1": 858, "frequencies_at_zone_boundary_cm-1": {"q = (1, 0, 0)": [17, 30, 77, 80, 81, 85, 96, 97, 99, 100, 100, 105, 106, 110, 112, 123, 126, 134, 135, 142, 154, 154, 155, 174, 178, 181, 182, 191, 199, 201, 201, 207, 208, 212, 214, 218, 218, 219, 222, 239, 258, 260, 268, 269, 285, 298, 299, 308, 314, 318, 322, 324, 334, 338, 345, 362, 362, 364, 377, 378, 393, 395, 405, 425, 427, 430, 452, 455, 701, 701, 715, 717, 759, 760, 765, 775, 777, 785, 792, 796, 804, 816, 816, 819], "q = (1, 0, 1/2)": [26, 26, 83, 83, 91, 91, 93, 93, 98, 98, 101, 101, 111, 111, 115, 115, 127, 127, 139, 139, 146, 146, 166, 166, 177, 177, 192, 192, 198, 198, 204, 204, 211, 211, 213, 213, 218, 218, 235, 235, 260, 260, 269, 269, 293, 293, 300, 300, 316, 316, 325, 325, 336, 336, 348, 348, 369, 369, 381, 381, 389, 389, 418, 418, 428, 428, 452, 452, 701, 701, 716, 716, 758, 758, 771, 771, 780, 780, 794, 794, 810, 810, 817, 817], "q = (0, 0, 1/2)": [34, 34, 37, 37, 74, 74, 79, 79, 86, 86, 93, 93, 101, 101, 113, 113, 122, 122, 132, 132, 136, 136, 136, 136, 142, 142, 152, 152, 164, 164, 171, 171, 190, 190, 200, 200, 212, 212, 228, 228, 243, 243, 282, 282, 308, 308, 312, 312, 332, 332, 340, 340, 352, 352, 352, 352, 357, 357, 374, 374, 379, 379, 396, 396, 436, 436, 476, 476, 691, 691, 718, 718, 719, 719, 731, 731, 791, 791, 808, 808, 813, 813, 858, 858], "q = (1/2, 1/2, 1/2)": [46, 56, 57, 84, 87, 88, 91, 94, 99, 99, 103, 106, 106, 111, 116, 120, 131, 134, 138, 142, 144, 149, 153, 158, 179, 179, 180, 188, 190, 193, 196, 204, 205, 213, 215, 221, 221, 223, 229, 229, 244, 252, 263, 276, 285, 295, 300, 303, 303, 316, 318, 328, 332, 336, 346, 357, 360, 367, 371, 381, 398, 404, 416, 419, 425, 433, 455, 456, 694, 717, 719, 730, 734, 751, 754, 767, 781, 788, 795, 796, 806, 812, 824, 825], "q = (1/2, 1/2, 0)": [48, 53, 56, 76, 79, 84, 92, 92, 98, 102, 105, 105, 108, 109, 117, 125, 130, 132, 143, 146, 147, 151, 154, 165, 173, 178, 181, 187, 190, 192, 196, 200, 204, 211, 217, 221, 223, 224, 229, 230, 240, 255, 263, 275, 285, 295, 298, 304, 306, 310, 320, 331, 334, 336, 345, 347, 359, 367, 372, 390, 398, 406, 407, 425, 425, 431, 452, 461, 694, 717, 718, 730, 734, 752, 753, 766, 780, 791, 793, 796, 803, 815, 823, 825]}, "dispersion_cm-1": {"(ζ, 0, 0)": {"ζ = 0": [0, 0, 0, 55, 62, 70, 71, 81, 86, 86, 93, 100, 102, 111, 114, 119, 127, 128, 132, 133, 135, 137, 139, 145, 146, 155, 156, 160, 161, 161, 171, 179, 190, 191, 195, 198, 202, 211, 214, 235, 244, 246, 278, 280, 303, 310, 318, 319, 334, 339, 340, 344, 349, 354, 355, 357, 358, 363, 369, 370, 379, 384, 394, 398, 431, 432, 442, 479, 691, 692, 714, 717, 719, 719, 732, 779, 790, 793, 797, 808, 813, 813, 821, 857], "ζ = 1/2*": [42, 43, 55, 61, 74, 77, 80, 86, 99, 102, 102, 111, 112, 113, 118, 124, 125, 134, 136, 138, 145, 155, 157, 159, 161, 162, 170, 170, 176, 180, 183, 186, 193, 194, 201, 207, 210, 215, 226, 229, 241, 248, 275, 282, 299, 303, 305, 317, 324, 329, 332, 334, 340, 345, 350, 356, 363, 366, 371, 380, 381, 394, 399, 407, 430, 435, 450, 461, 697, 698, 714, 715, 731, 741, 751, 778, 790, 791, 794, 798, 809, 809, 819, 839], "ζ = 1": [17, 30, 77, 80, 81, 85, 96, 97, 99, 100, 100, 105, 106, 110, 112, 123, 126, 134, 135, 142, 154, 154, 155, 174, 178, 181, 182, 191, 199, 201, 201, 207, 208, 212, 214, 218, 218, 219, 222, 239, 258, 260, 268, 269, 285, 298, 299, 308, 314, 318, 322, 324, 334, 338, 345, 362, 362, 364, 377, 378, 393, 395, 405, 425, 427, 430, 452, 455, 701, 701, 715, 717, 759, 760, 765, 775, 777, 785, 792, 796, 804, 816, 816, 819]}, "(0, ζ, 0)": {"ζ = 0": [0, 0, 0, 55, 61, 70, 71, 76, 86, 86, 93, 100, 111, 114, 115, 120, 121, 127, 128, 132, 133, 137, 139, 139, 145, 146, 155, 157, 161, 165, 166, 179, 190, 190, 195, 201, 202, 211, 219, 235, 244, 244, 279, 293, 306, 309, 310, 319, 326, 334, 339, 348, 349, 352, 354, 358, 358, 363, 369, 372, 379, 381, 394, 399, 431, 442, 450, 480, 691, 692, 713, 719, 719, 728, 730, 765, 785, 790, 808, 812, 813, 816, 820, 857], "ζ = 1/2*": [42, 48, 67, 83, 85, 86, 88, 96, 99, 99, 103, 105, 110, 114, 123, 129, 131, 144, 145, 150, 152, 163, 166, 166, 171, 176, 179, 183, 184, 186, 192, 192, 196, 200, 212, 215, 217, 227, 227, 230, 237, 242, 271, 272, 292, 297, 306, 308, 312, 316, 324, 328, 334, 339, 342, 358, 363, 371, 375, 375, 383, 390, 417, 418, 436, 443, 448, 458, 706, 708, 721, 722, 739, 743, 759, 770, 780, 788, 794, 799, 805, 812, 822, 825], "ζ = 1": [17, 30, 77, 80, 81, 85, 96, 97, 99, 100, 100, 105, 106, 110, 112, 123, 126, 134, 135, 142, 154, 154, 155, 174, 178, 181, 182, 191, 199, 201, 201, 207, 208, 212, 214, 218, 218, 219, 222, 239, 258, 260, 268, 269, 285, 298, 299, 308, 314, 318, 322, 324, 334, 338, 345, 362, 362, 364, 377, 378, 393, 395, 405, 425, 427, 430, 452, 455, 701, 701, 715, 717, 759, 760, 765, 775, 777, 785, 792, 796, 804, 816, 816, 819]}, "(0, 0, ζ)": {"ζ = 0": [0, 0, 0, 55, 63, 70, 71, 86, 86, 87, 93, 100, 102, 111, 114, 116, 124, 127, 128, 132, 133, 137, 139, 139, 145, 146, 155, 158, 161, 161, 166, 171, 179, 190, 198, 202, 211, 214, 219, 235, 244, 245, 278, 286, 303, 310, 310, 319, 326, 334, 339, 340, 348, 349, 355, 357, 358, 363, 367, 369, 379, 384, 394, 398, 431, 442, 472, 479, 691, 692, 717, 719, 719, 719, 731, 732, 790, 793, 807, 808, 813, 813, 857, 858], "ζ = 1/4*": [18, 19, 39, 48, 53, 75, 77, 82, 87, 91, 96, 97, 98, 108, 112, 118, 118, 127, 128, 130, 134, 135, 137, 140, 142, 148, 150, 157, 160, 166, 169, 169, 188, 189, 194, 203, 212, 216, 219, 234, 243, 244, 279, 285, 305, 309, 310, 316, 329, 334, 339, 340, 349, 349, 355, 357, 357, 358, 371, 371, 379, 382, 394, 397, 432, 440, 473, 478, 691, 692, 717, 719, 719, 719, 731, 732, 790, 792, 808, 808, 813, 813, 857, 858], "ζ = 1/2": [34, 34, 37, 37, 74, 74, 79, 79, 86, 86, 93, 93, 101, 101, 113, 113, 122, 122, 132, 132, 136, 136, 136, 136, 142, 142, 152, 152, 164, 164, 171, 171, 190, 190, 200, 200, 212, 212, 228, 228, 243, 243, 282, 282, 308, 308, 312, 312, 332, 332, 340, 340, 352, 352, 352, 352, 357, 357, 374, 374, 379, 379, 396, 396, 436, 436, 476, 476, 691, 691, 718, 718, 719, 719, 731, 731, 791, 791, 808, 808, 813, 813, 858, 858]}}, "density_of_states": {"bin_width_cm-1": 50, "percent_of_modes": [2, 9, 14, 14, 10, 5, 11, 9, 5, 2, 0, 0, 0, 1, 6, 7, 5, 0]}, "mean_frequency_cm-1": 331, "mean_frequency_by_element_cm-1": {"Sr": 129, "Mg": 317, "Ge": 306, "O": 415}, "debye_temperature_of_the_mean_frequency_K": 635, "widest_gap_cm-1": 211, "branch_groups": [{"branches": 68, "range_cm-1": [0, 480], "kinetic_energy_percent": {"O": 50, "Sr": 26, "Ge": 15}}, {"branches": 16, "range_cm-1": [691, 858], "kinetic_energy_percent": {"O": 88, "Ge": 12}}], "zero_point_energy_meV_per_atom": 61.6, "vibrational_free_energy_meV_per_atom": {"50 K": 61, "100 K": 59, "200 K": 47, "298 K": 27, "600 K": -71, "1000 K": -257}, "vibrational_entropy_J_per_K_mol_atoms": {"50 K": 2.0, "100 K": 6.8, "200 K": 15.9, "298 K": 23.1, "600 K": 38.3, "1000 K": 50.4}, "isochoric_heat_capacity_J_per_K_mol_atoms": {"50 K": 4.1, "100 K": 9.9, "200 K": 16.4, "298 K": 19.6, "600 K": 23.2, "1000 K": 24.3}, "isochoric_specific_heat_at_298_K_J_per_g_K": 0.49, "mean_on_site_force_constant_N_per_m": {"Sr": 110, "Mg": 156, "Ge": 611, "O": 219}, "rms_displacement_along_one_axis_at_298_K_Å": {"Sr": 0.104, "Mg": 0.079, "Ge": 0.068, "O": 0.109}, "rms_displacement_along_one_axis_at_0_K_Å": {"Sr": 0.044, "Mg": 0.05, "Ge": 0.035, "O": 0.063}, "rms_displacement_by_axis_at_298_K_Å": {"Sr": {"a": 0.126, "b": 0.094, "c": 0.09}, "Mg": {"a": 0.073, "b": 0.08, "c": 0.084}, "Ge": {"a": 0.071, "b": 0.067, "c": 0.065}, "O": {"a": 0.122, "b": 0.105, "c": 0.099}}}, "ground_state": {"method": "r²SCAN", "program": "dft", "energy_above_hull_meV_per_atom": 1, "magnetic_order": "none"}, "notes_on_the_results": {"notes": ["The zone's boundary is listed only where a wave doubles the cell. The softest mode there has 77% of its kinetic energy on Sr and 19% on O. Sr moves furthest."]}, "run_times": {"this_property": ["r²SCAN single point (28 atoms, 32 k-points): 18 s on 4 vCPUs (AMD EPYC).", "r²SCAN single point, 200 runs: from 7 s (28 atoms, 32 k-points) to 47 s (56 atoms, 16 k-points) on 16 vCPUs, summing to 83 min.", "r²SCAN DFPT permittivity and Born charges with their ground state (28 atoms, 32 k-points, further k-points of its own for the field's response): 38 s on 16 vCPUs (Intel Xeon).", "phonopy, phonon spectrum and thermal properties from given force constants (28 atoms): 10 s on 4 vCPUs (AMD EPYC).", "phonopy, phonon density of states from given force constants (28 atoms): 4 s on 4 vCPUs (AMD EPYC).", "phonopy, phonon dispersion from given force constants (28 atoms): 2 s on 4 vCPUs (AMD EPYC).", "Together these used 22 vCPU-hours."]}}